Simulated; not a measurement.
{"material": "amorphous Al₆₈Si₂₇Y₅ oxide", "family": "silicate, aluminate and oxynitride glasses", "design": {"Al": 68, "Mg": 0, "Sr": 0, "La": 0, "Y": 5, "Sc": 0, "Ta": 0, "Ti": 0, "nitrogen": 0}, "nominal_atomic_percent": {"Al": 25.81, "Si": 10.25, "Y": 1.9, "O": 62.05}, "method": "One small cell of this glass, which a learned potential quenched from the melt. r²SCAN in the DFT code relaxed the atoms without spin, in a cell whose volume the potential had set, and HSE06 was run on the result. A gap lies between a cell's highest filled and lowest empty levels at Γ, so tail and defect states count. The formation energy is from the elements' crystals and O₂ and N₂ molecules, with no correction. The quench is many orders of magnitude faster than any real melt's, and the glass has no hydrogen or pores, so a deposited film may be denser or lighter. This composition may crystallise or unmix when it is really melted.", "check_against_measurements": "None of these values has been checked against measurements.", "atoms_in_the_cell": {"Al": 20, "O": 49, "Si": 8, "Y": 2}, "shows_crystalline_order": false, "formation_energy_ev_per_atom": -3.093, "r2scan_gap_ev": 4.394, "hse06_gap_ev": 5.507, "relaxation": {"converged": true, "steps": 6, "energy_change_ev": -0.065, "largest_force_left_ev_per_angstrom": 0.041}, "structure_from_the_learned_potential": {"cubic_cell_side_angstrom": 9.969, "positions_angstrom": {"Al": [[8.729, 4.549, 9.948], [1.468, 7.78, 6.239], [7.116, 2.015, 1.954], [2.364, 0.343, 8.429], [3.478, 6.428, 1.385], [1.161, 5.248, 7.486], [4.852, 0.587, 9.797], [2.851, 9.439, 1.354], [6.654, 3.319, 9.544], [8.905, 9.031, 4.273], [7.967, 7.479, 1.276], [6.741, 5.885, 7.542], [0.757, 0.493, 6.467], [8.848, 5.934, 5.286], [7.682, 1.089, 6.337], [9.063, 1.319, 9.102], [9.586, 2.187, 4.171], [8.431, 4.549, 2.563], [6.763, 8.046, 5.464], [3.799, 8.141, 3.983]], "O": [[6.716, 0.321, 2.552], [9.562, 0.582, 3.436], [1.987, 9.208, 7.14], [8.175, 7.424, 4.629], [6.489, 2.282, 6.275], [5.015, 5.91, 7.289], [7.433, 5.262, 6.073], [1.237, 2.87, 4.017], [2.375, 6.607, 7.461], [5.468, 2.318, 3.154], [5.432, 7.336, 4.426], [9.339, 1.586, 5.857], [6.997, 7.746, 7.25], [7.423, 9.67, 5.261], [0.532, 4.961, 9.189], [0.265, 9.009, 5.468], [0.169, 6.416, 6.451], [8.0, 8.222, 9.667], [6.208, 1.693, 0.251], [4.375, 9.794, 4.058], [7.38, 3.681, 1.202], [9.591, 5.18, 3.884], [8.85, 0.948, 0.869], [3.484, 3.771, 4.94], [9.931, 3.784, 1.355], [6.347, 7.329, 1.919], [2.955, 4.395, 8.116], [6.845, 5.168, 3.445], [2.157, 1.554, 6.14], [3.636, 1.678, 8.707], [8.652, 5.885, 1.272], [3.213, 9.44, 9.65], [8.415, 2.922, 8.968], [8.202, 2.856, 3.356], [4.987, 3.817, 9.417], [5.691, 9.39, 8.811], [1.225, 9.866, 1.506], [2.42, 3.305, 0.373], [1.257, 4.122, 6.16], [2.474, 7.31, 4.793], [8.987, 8.543, 2.333], [0.66, 0.961, 8.355], [3.827, 6.406, 9.692], [4.221, 0.57, 1.605], [7.309, 5.097, 8.956], [8.031, 0.257, 7.952], [4.375, 5.72, 2.726], [1.941, 5.548, 1.617], [3.278, 7.984, 2.24]], "Si": [[7.155, 8.886, 8.502], [9.668, 0.016, 1.898], [5.847, 6.355, 3.066], [3.699, 5.939, 8.175], [2.148, 2.961, 5.413], [3.538, 3.25, 9.156], [1.255, 4.406, 0.657], [5.191, 0.707, 2.964]], "Y": [[5.8, 3.664, 4.903], [1.837, 5.248, 3.939]]}}, "structure_relaxed_by_dft": {"cubic_cell_side_angstrom": 9.969, "positions_angstrom": {"Al": [[8.738, 4.544, 9.953], [1.467, 7.778, 6.232], [7.109, 2.008, 1.939], [2.374, 0.375, 8.396], [3.473, 6.42, 1.394], [1.176, 5.252, 7.492], [4.857, 0.594, 9.794], [2.852, 9.449, 1.32], [6.645, 3.338, 9.558], [8.909, 9.029, 4.254], [7.982, 7.468, 1.261], [6.754, 5.898, 7.562], [0.743, 0.479, 6.466], [8.845, 5.926, 5.297], [7.668, 1.096, 6.319], [9.056, 1.33, 9.099], [9.583, 2.188, 4.172], [8.417, 4.541, 2.577], [6.782, 8.049, 5.455], [3.795, 8.141, 3.964]], "O": [[6.697, 0.332, 2.544], [9.569, 0.586, 3.419], [1.987, 9.208, 7.132], [8.185, 7.417, 4.616], [6.456, 2.275, 6.281], [5.026, 5.916, 7.308], [7.439, 5.257, 6.099], [1.252, 2.846, 4.054], [2.395, 6.607, 7.447], [5.45, 2.319, 3.166], [5.441, 7.352, 4.426], [9.334, 1.573, 5.849], [6.997, 7.757, 7.238], [7.425, 9.672, 5.239], [0.543, 4.971, 9.198], [0.271, 9.004, 5.451], [0.18, 6.424, 6.445], [8.013, 8.196, 9.645], [6.208, 1.705, 0.242], [4.364, 9.793, 4.05], [7.387, 3.684, 1.211], [9.599, 5.157, 3.901], [8.84, 0.939, 0.859], [3.462, 3.77, 5.007], [9.934, 3.766, 1.336], [6.365, 7.319, 1.916], [2.954, 4.391, 8.089], [6.849, 5.167, 3.468], [2.161, 1.553, 6.21], [3.656, 1.696, 8.699], [8.668, 5.874, 1.287], [3.22, 9.456, 9.617], [8.403, 2.931, 8.965], [8.19, 2.849, 3.366], [4.986, 3.852, 9.407], [5.693, 9.367, 8.839], [1.222, 9.873, 1.471], [2.43, 3.316, 0.352], [1.217, 4.109, 6.178], [2.476, 7.298, 4.779], [9.001, 8.539, 2.32], [0.654, 0.967, 8.353], [3.801, 6.405, 9.696], [4.225, 0.569, 1.596], [7.311, 5.114, 8.983], [8.017, 0.265, 7.943], [4.376, 5.742, 2.749], [1.94, 5.521, 1.649], [3.271, 7.995, 2.216]], "Si": [[7.157, 8.891, 8.499], [9.674, 0.015, 1.886], [5.859, 6.36, 3.073], [3.698, 5.93, 8.174], [2.132, 2.949, 5.464], [3.552, 3.264, 9.14], [1.261, 4.399, 0.657], [5.183, 0.717, 2.965]], "Y": [[5.774, 3.644, 4.905], [1.833, 5.223, 3.956]]}}, "run_times": ["a learned potential's quench at 7 K/ps in LAMMPS, 4 melts to a run, 4 runs (398 to 403 atoms): 2,782 to 4,896 s each on 4 vCPUs (AMD EPYC, Intel Xeon).", "a learned potential's quench of 6 small cells in LAMMPS (79 atoms): 224 s on 4 vCPUs (AMD EPYC).", "r²SCAN relaxation, 6 runs (79 to 82 atoms): 22 to 42 s each on 16 vCPUs (AMD EPYC).", "r²SCAN single point, 6 runs (79 to 82 atoms): 5 to 12 s each on 16 vCPUs (AMD EPYC).", "HSE06 single point, 6 runs (79 to 82 atoms): 18 to 23 s each on 16 vCPUs (AMD EPYC)."]}